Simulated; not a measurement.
{"reaction": "V(N(CH3)2)4 + HI → V(N(CH3)2)3I + HN(CH3)2", "what": "Protolysis in the gas: the I of HI takes the place of N(CH3)2 on V, and that leaves with its H.", "about": "One reaction of two uncharged molecules in the gas. The first is a precursor for atomic layer or chemical vapour deposition, a fragment of one or the product of its earlier exchanges, and the other a co-reactant, etchant, by-product or radical that it may meet. Such reactions run where doses overlap, and are only analogues of those on a surface. The reaction was listed by rule, so the same pair may react faster in another way, and its molecules may never have been made. Each is taken as a monomer, though some, such as BH3 and many of Al's, dimerise. Formulas show which atoms are joined, and no multiple bonds.", "method": {"program": "PySCF 2.15.1, in Gaussian basis sets with density fitting. Elements beyond Kr have scalar-relativistic core potentials, and lighter ones no relativity.", "search": "The learned potential OrbMol-v2 searched each molecule's shapes, conformers and spins. It sought the path from random guesses with the bonds half made, and by drawing the free molecules together, and followed each saddle down on both sides. Isomers of one complex are taken to interconvert freely.", "structures": "The lowest few forms of each molecule and the lowest path's saddles were relaxed in ωB97X-D3(BJ), in def2-TZVP with def2-SVP on C and H. So were that path's intermediates, and the reactants' complex and the deepest one where the potential binds them by over 34 kJ/mol, in one whole spin. That functional also gave the harmonic vibrations (by finite differences), the dipoles, the Mayer bond orders and the Hirshfeld charges, whose free atoms are spherical, spin-restricted Hartree–Fock ones.", "energies": "Single points on those structures in def2-TZVPD, with no counterpoise correction. ωB97M-V is the main method, and each molecule has the spin that is lowest in it. Open shells are unrestricted, and so is a singlet saddle, pair's complex or molecule with a partly filled d shell, where ωB97X-D3(BJ) finds that lower. Those states were tested for stability only in that functional, from which the others start. The d⁰ molecules of Cr, Ru and Os were tested too, unless a doubt says otherwise, but are taken as open shells only where all four functionals prefer that by 8 kJ/mol or more, since exact exchange favours it. Other singlet molecules are restricted and untested. r²SCAN has no exact exchange, and usually puts barriers too low. Spin–orbit coupling is left out, but for the levels of free O, OH and halogen atoms, which are from separate first-order PBE0 runs in our DFT code.", "thermal_terms": "Ideal gases at 1 bar, of rigid rotors with unscaled harmonic vibrations, each in one conformer. The entropy of modes under about 100 cm⁻¹ is damped by Grimme's formula. All the methods share these terms.", "rates": "Transition-state theory from the free reactants over each saddle, with Eckart's tunnelling. That is in series with their meeting, as hard spheres 5 Å across, and with the products' parting, by detailed balance with such a meeting (or for a single product, with its falling apart at kT/h). They're forward rates, in the limit of high pressure, with any complex in a steady state. An error of 10 kJ/mol changes one eightfold at 300 °C. The shared entropies' error can be tenfold too, and isn't in the spread."}, "known_errors": ["Against measurements on small molecules, ωB97M-V missed three of our five marks. Its reaction enthalpies are off by 7 kJ/mol on average (8%) in 27 cases with no transition metal, which passed, and by 20 (24%) in 14 with one, which missed. Its 16 rates of abstraction are off threefold on average, which passed. Its 12 other rates are off twentyfold, and their changes between like cases by 106%, which missed. The worst are its only two of transition metals: Ti(NMe2)4 with NH3 is ten million times too slow, for no known reason, and Fe(CO)4 with H2, which changes spin, 20,000 times too fast. Its 20 activation energies are off by 7 kJ/mol (42%), which missed. In that order CCSD(T), which lacks that Ti case, is off by 6%, 16%, elevenfold, eightfold and 21%. Four more cases have no calculated rate. Nearly all the rates are of silanes and germanes, and none is of Mo, W, Ru, Rh or Ir, nor of an exchange between centres, a silylation, an addition to an oxo or a transfer of O.", "In 47 random cases with a rate, most of them small, a separate search from other random starts gave one over ten times higher in 1 (2%), by 300,000 times, and over ten times lower in 2.", "DFT refines only the potential's lowest saddle for a stage, unless that fails. "], "molecules": {"V(N(CH3)2)4": {"spin": "doublet", "reacting_bonds": ["V–N 1.85 Å, order 0.95"], "charges_e": ["V +0.43"], "dipole_D": 0.0, "symmetry_number": 4}, "HI": {"spin": "singlet", "reacting_bonds": ["H–I 1.61 Å, order 0.99"], "dipole_D": 0.51, "symmetry_number": 1}, "V(N(CH3)2)3I": {"spin": "doublet", "reacting_bonds": ["V–I 2.58 Å, order 0.98"], "charges_e": ["V +0.36"], "dipole_D": 4.53, "symmetry_number": 1}, "HN(CH3)2": {"spin": "singlet", "reacting_bonds": ["H–N 1.01 Å, order 0.98"], "dipole_D": 1.07, "symmetry_number": 1}}, "reaction_enthalpy_at_298_K_kJ_mol": {"ωB97M-V": -76.0, "PW6B95-D3(BJ)": -82.7, "PBE0-D3(BJ)": -82.6, "r²SCAN-D4": -78.1, "range": "6.7 kJ/mol, 8% of their mean size", "signs": "agree"}, "of_which_zero_point_kJ_mol": 17.5, "reaction_entropy_at_298_K_J_mol_K": 43.1, "ωB97M-V_reaction_free_energy_at_1_bar_kJ_mol": {"100 °C": -92.2, "200 °C": -96.4, "300 °C": -100.5, "400 °C": -104.3}, "paths": [{"whole_spin": "doublet", "tries": 272, "path": "The lowest that one search found. A lower one may exist.", "another_search": "Those tries were in two searches, of which the other gave a path that DFT didn't confirm whole.", "stages": [{"saddle_between": "the reactants' complex and an intermediate that of the reacting bonds has only the old V–N and the new H–N, by descents in DFT", "imaginary_mode_cm-1": "109i", "enthalpy_over_the_free_reactants_at_298_K_kJ_mol": {"ωB97M-V": -8.7, "PW6B95-D3(BJ)": -10.1, "PBE0-D3(BJ)": -9.8, "r²SCAN-D4": -5.6, "range": "4.5 kJ/mol, 53% of their mean size", "signs": "agree"}, "of_which_zero_point_kJ_mol": 1.0, "entropy_at_298_K_J_mol_K": -107.6, "parting": ["V–N 1.85 Å, order 0.95", "H–I 1.61 Å, order 0.98"], "forming": ["V–I 5.01 Å, order 0.00", "H–N 4.35 Å, order 0.00"], "charge_on_the_first_reactants_atoms_e": -0.05, "spin_on_them": 1.0, "structure_Å": "V 0.00 0.00 0.00; C -1.36 0.99 -2.35; H -2.16 0.41 -1.87; H -1.78 1.98 -2.62; H -1.08 0.48 -3.29; N -0.23 1.13 -1.45; C 0.88 1.83 -2.05; H 1.73 1.87 -1.36; H 0.61 2.88 -2.31; H 1.22 1.35 -2.99; C -1.87 -1.41 1.70; H -1.84 -1.11 2.77; H -2.86 -1.87 1.52; H -1.09 -2.18 1.55; N -1.64 -0.29 0.81; C -2.59 0.79 1.01; H -2.35 1.64 0.35; H -2.59 1.16 2.05; H -3.62 0.46 0.78; C 1.85 0.02 2.22; H 1.38 0.15 3.22; H 1.81 -1.06 1.98; H 2.91 0.31 2.31; N 1.18 0.79 1.19; C 1.12 2.21 1.50; H 0.56 2.74 0.72; H 2.14 2.64 1.55; H 0.63 2.40 2.47; C 2.10 -1.79 -0.87; H 2.48 -2.76 -0.48; H 2.69 -0.98 -0.41; H 2.30 -1.77 -1.96; N 0.69 -1.62 -0.56; C -0.14 -2.63 -1.19; H -0.01 -2.64 -2.29; H -1.20 -2.43 -0.98; H 0.11 -3.64 -0.82; I 1.27 -4.24 2.34; H 2.87 -4.04 2.33"}, {"imaginary_mode_cm-1": "51i", "enthalpy_over_the_free_reactants_at_298_K_kJ_mol": {"ωB97M-V": -77.5, "PW6B95-D3(BJ)": -78.6, "PBE0-D3(BJ)": -86.1, "r²SCAN-D4": -79.3, "range": "8.6 kJ/mol, 11% of their mean size", "signs": "agree"}, "of_which_zero_point_kJ_mol": 26.8, "entropy_at_298_K_J_mol_K": -160.4, "parting": ["V–N 2.07 Å, order 0.55", "H–I 2.30 Å, order 0.28"], "forming": ["V–I 3.75 Å, order 0.27", "H–N 1.04 Å, order 0.82"], "charge_on_the_first_reactants_atoms_e": 0.43, "spin_on_them": 1.0, "structure_Å": "V 0.00 0.00 0.00; C -2.45 -0.20 1.64; H -3.44 0.25 1.47; H -1.87 0.44 2.32; H -2.59 -1.18 2.15; N -1.76 -0.36 0.37; C -2.51 -1.23 -0.53; H -3.50 -0.79 -0.76; H -2.68 -2.22 -0.08; H -1.98 -1.38 -1.48; C 1.90 -1.89 1.26; H 1.42 -2.73 1.81; H 2.03 -1.07 1.97; H 2.89 -2.23 0.91; N 1.09 -1.48 0.12; C 0.90 -2.57 -0.82; H 0.26 -2.26 -1.66; H 1.87 -2.90 -1.23; H 0.43 -3.44 -0.33; C -0.15 2.96 0.34; H 0.22 3.88 0.81; H -1.14 2.73 0.75; H -0.23 3.11 -0.75; N 0.76 1.83 0.61; C 2.13 2.07 0.15; H 2.55 2.98 0.62; H 2.14 2.19 -0.94; H 2.76 1.21 0.43; C -1.10 1.04 -2.47; H -0.79 2.01 -2.90; H -1.47 0.42 -3.31; H -1.94 1.21 -1.78; N 0.00 0.39 -1.79; C 1.14 0.16 -2.66; H 0.86 -0.49 -3.50; H 1.50 1.12 -3.09; H 1.96 -0.30 -2.10; I 0.57 0.61 3.66; H 0.79 1.69 1.65"}], "lowest_complexes_found": [{"what": "the products' complex", "enthalpy_over_the_free_reactants_at_298_K_kJ_mol": {"ωB97M-V": -95.1, "PW6B95-D3(BJ)": -100.9, "PBE0-D3(BJ)": -102.3, "r²SCAN-D4": -95.5, "range": "7.2 kJ/mol, 7% of their mean size", "signs": "agree"}, "entropy_at_298_K_J_mol_K": -112.7, "parting": ["V–N 4.36 Å, order 0.00", "H–I 2.93 Å, order 0.03"], "forming": ["V–I 2.59 Å, order 0.92", "H–N 1.01 Å, order 0.95"], "charge_on_the_first_reactants_atoms_e": 0.12, "spin_on_them": 0.99}]}], "rates": {"caution": "Some of these results are doubtful; see the notes after them.", "°C": [100, 200, 300, 400], "log10_rate_constant_cm3_per_molecule_and_s": {"ωB97M-V": [-11.0, -11.2, -11.3, -11.4], "PW6B95-D3(BJ)": [-10.8, -11.0, -11.2, -11.3], "PBE0-D3(BJ)": [-10.8, -11.1, -11.2, -11.3], "r²SCAN-D4": [-11.4, -11.5, -11.6, -11.6], "range": [0.6, 0.5, 0.4, 0.3]}, "ωB97M-V_log10_chance_per_collision": [-1.4, -1.6, -1.8, -1.9], "ωB97M-V_limited_at_300_°C_by": "a saddle", "ωB97M-V_tunnelling_factor_at_the_highest_saddle": [1.0, 1.0, 1.0, 1.0], "notes_on_the_results": {"caution": ["The other search's path has no rate, and may lie lower, so the real rate may be far higher than the one given."]}}, "doubts": ["Some of these results are doubtful; see the notes after them."], "notes_on_the_results": {"doubts": ["DFT didn't confirm the potential's lowest saddle for a stage of the doublet path, so the one given is from its next, which was up to 39 kJ/mol higher.", "Its highest saddle lies below the free reactants in electronic energy, where transition-state theory overstates the rate. No barrier was sought on the way into the complex before it.", "The other search's path has no rate, and may lie lower, so the real rate may be far higher than the one given."]}, "run_times": ["search over shapes, conformers and spins, with the learned potential OrbMol-v2, 2 runs (29 to 37 atoms): 128 to 221 s each on 16 vCPUs (AMD EPYC, Intel Xeon).", "ωB97X-D3(BJ) relaxations and vibrations, and single points in four functionals, in PySCF, 2 runs (29 to 37 atoms): 8,022 to 9,527 s each on 16 vCPUs (AMD EPYC).", "search over shapes, conformers and spins, with the learned potential OrbMol-v2, 2 runs (2 to 10 atoms): 7 to 25 s each on 4 vCPUs (AMD EPYC, Intel Xeon).", "ωB97X-D3(BJ) relaxations and vibrations, and single points in four functionals, in PySCF, 2 runs (2 to 10 atoms): 11 to 95 s each on 4 vCPUs (AMD EPYC).", "search for a reaction's path, with the learned potential OrbMol-v2, 2 runs (39 atoms): 2,469 to 4,610 s each on 16 vCPUs (AMD EPYC, Intel Xeon).", "ωB97X-D3(BJ) saddle search and vibrations, and single points in four functionals, in PySCF, 2 runs (39 atoms): 41,493 to 52,551 s each on 32 vCPUs (AMD EPYC).", "ωB97X-D3(BJ) relaxation of a complex, its vibrations, and single points in four functionals, in PySCF, 4 runs (39 atoms): 11,766 to 13,471 s each on 32 vCPUs (AMD EPYC, Intel Xeon).", "ωB97X-D3(BJ) single points along a path, in PySCF (39 atoms): 3,516 s on 32 vCPUs (Intel Xeon).", "a saddle search in PySCF, with no result as it passed its time limit: 60,004 s on 32 vCPUs (Intel Xeon).", "a saddle search in PySCF, with no result as it passed its time limit: 60,004 s on 60 vCPUs (Intel Xeon)."]}